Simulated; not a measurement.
{"series": "Thermal ALD from Mo(CO)6 and SiH4", "what_changes": "the film or its face", "about": "These values are gathered from the members' own records, and the series may have further members that aren't given here. A pair of members is compared in the methods that have both. The methods disagree on it if two put it in opposite orders, each by more than any stated margin, and it's otherwise too close to tell if one is within that margin. Signs are counted likewise. A percentage is null where the mean size is within the margin. Agreement between methods doesn't show that they're right.", "quantities": [{"quantity": "the lowest temperature at which the precursor by itself goes on depositing its metal, or a carbide, nitride, oxide or phosphide of it, in K", "methods_and_checks": ["Our own mean-field simulations of thermal ALD on one face of the film, every 25 °C from 50 to 650 °C, with rate constants from plane-wave DFT: rev-vdW-DF2's structures and vibrations, and each functional's single points. Doses are 10 Pa of the precursor for 2 s and 100 Pa of each co-reactant for 10 s. optB88-vdW is close kin to rev-vdW-DF2, and RPBE has no dispersion, which can give a molecule a false barrier to landing. The model has only the film's own surface and buries free carbon only where a quantity says so, so it can miss the decomposition that ends a real window. It assumes that by-products never return, so that an uphill cycle can run, that a dose of Si or B limits itself, and that just one layer of a compound film can react in a cycle, and mixes freely. It also assumes that H and a co-reactant's own species don't crowd the precursor's, though in DFT's layers they do. Many windows rest on that, so a note gives rev-vdW-DF2's value with shared crowding where it differs. Each cycle has its own list of steps, whose choice can change a carbon-bearing precursor's growth hundreds of times, and decide whether there is any. A full layer can jam, since a step's products need their whole size in it, which can give a false lack of growth. Growth can be very sensitive to those sizes: making one residue 7% smaller cut one cycle's a hundredfold, and giving fragments that differ only in H their own sizes, in place of one, moved some onsets by over 200 K, in several functionals alike. Growth counts as the film's where it's near its composition, the precursor doesn't go on depositing with its residues, and no one foreign solid stays favoured, with over one atom a nm² of its foreign elements on the face, through all the doses (in unlimited growth, the precursor's) of the last cycle, or of most of the last ones where they swing. One usually is after some dose, so a real film may be impure. Growth doesn't count as self-limited where a longer dose of the precursor, or of a co-reactant with Al or Zn, was found to raise the deposit steeply, to several layers. All four functionals put every checked deposition from a halide, a carbonyl or RuO4 too far uphill, by about half of its enthalpy's mean size, so a lack of growth, or etching, may be false even where they agree. This model missed our pass mark against published processes (70% of each outcome right, and temperatures within 50 K, better than guessing their median and 75% in order). So did an earlier version, whose cases guided its changes. It ran at its own doses, on flat faces, and is fitted to no case, but wasn't built blind to any. Growth counted, self-limited or not, at any temperature that the paper tried, unless one foreign solid stayed favoured. The figures are rev-vdW-DF2's. Its new cases are too few for a pass. Of 6 processes that grew the metal, it grew it in 3, but all of those are just old cases with one more dose. In 6 that grew an oxide or a nitride, it grew no metal, but nothing else either. For 7 precursors, its temperatures of decomposition were a mean 219 K from the published ones (42% of the absolute temperature; +162 K with its sign), or 120 K (23%; +40 K) if their carbon can become graphite, against 85 K for guessing their median. Many of the published ones are only upper bounds, and one is disputed. On the old cases, which are no test of the changes, it grew the metal in 19 of the 24 that did (RPBE in 4, and rev-vdW-DF2 in 2 if every adsorbate crowds every other), and wrongly in 3 of the 11 that didn't. It was off by 78 K (16%; +58 K) in 18 lowest reported temperatures of growth, against 47 K for guessing, and by 267 K (50%; +255 K) in 8 of decomposition, or 126 K (24%; +37 K) with graphite, against 86 K. Temperatures outside 50 to 650 °C count as those ends, and without graphite 9 of the 15 precursors didn't decompose below 650 °C. Most of the processes that grew the metal burn the ligands of Ru, Rh or Ir, and none confirms the model's growth from a chloride, or of a silicide or an aluminide. The model also missed our pass mark on published processes for Co, Cu, Ni, Pt, W and four nitrides, with no silicide or aluminide among them. They were listed beforehand, but the model was then changed after runs on closely related cycles, and a few weren't calculated. In rev-vdW-DF2 it grew the metal in 13 of 15 that did (7 if every adsorbate crowds every other, and 4 in RPBE), though two of those were only a Cu precursor's own decomposition. The count stayed at 13 until more of nitrogen's steps were added, which made it 14, but that came after these results had been seen, so the gain is no test. It grew the metal in just 2 of 12 more that had been set aside as poorer tests. It grew a conducting nitride in 2 of 10 that did, and only from 450 °C. Of 28 that gave an oxide, another nitride or nothing, it wrongly grew the conductor in 11 (4 with that crowding), and nothing in 14. With O₂ or O₃ as the only co-reactant, all 12 processes of Co, Cu, Ni and W really gave oxides, but it gave the metal in 7. It was off by a mean 122 K (23% of the absolute temperature; +89 K with its sign) in 11 lowest reported temperatures of growth, most of all on the nitrides, against 79 K for guessing their median. In 11 temperatures of decomposition, many only bounds and none on Cu or Ni, it was off by 264 K (51%; +264 K), or 135 K (26%; +84 K) with graphite, against 66 K. Those figures count as 650 °C the 2 that didn't grow below that, and the 7 that didn't decompose (1 with graphite)."], "members": [{"member": "Mo₃Si(110)", "note": "No temperature can be given in rev-vdW-DF2, r²SCAN+rVV10 and RPBE. Any metal from the precursor by itself grows at this compound face's rates, though it would soon cover the face, so such growth may be false. The precursor's carbon has no sink in the model's main runs, so any that stays shuts the face, and limits the growth by assumption. A lack of deposition by the precursor alone, or a window's upper end, is therefore no sign that it's stable. In the other limit, if its carbon can also become graphite with no barrier, which may be too easy, the precursor alone still stops up to 650 °C in rev-vdW-DF2. Other residues, or fragments that don't reach bare C, can still shut the face, so that is no sign of stability either.", "optB88-vdW": 873.0}, {"member": "Mo₅Si₃(110)", "note": "No temperature can be given in RPBE. Any metal from the precursor by itself grows at this compound face's rates, though it would soon cover the face, so such growth may be false. The precursor's carbon has no sink in the model's main runs, so any that stays shuts the face, and limits the growth by assumption. A lack of deposition by the precursor alone, or a window's upper end, is therefore no sign that it's stable. In the other limit, if its carbon can also become graphite with no barrier, which may be too easy, the precursor alone first goes on depositing at 450 °C in rev-vdW-DF2. Only bare C atoms and chains become graphite, so any other fragments can jam the face, and delay that by over 100 K.", "rev-vdW-DF2": 723.0, "r²SCAN+rVV10": 648.0}, {"member": "hexagonal MoSi₂(10-11)", "note": "No temperature can be given in rev-vdW-DF2, r²SCAN+rVV10, optB88-vdW and RPBE. The precursor's carbon has no sink in the model's main runs, so any that stays shuts the face, and limits the growth by assumption. A lack of deposition by the precursor alone, or a window's upper end, is therefore no sign that it's stable. In the other limit, if its carbon can also become graphite with no barrier, which may be too easy, the precursor alone still stops up to 650 °C in rev-vdW-DF2. Other residues, or fragments that don't reach bare C, can still shut the face, so that is no sign of stability either."}, {"member": "tetragonal MoSi₂(110)", "note": "No temperature can be given in RPBE. Any metal from the precursor by itself grows at this compound face's rates, though it would soon cover the face, so such growth may be false. The precursor's carbon has no sink in the model's main runs, so any that stays shuts the face, and limits the growth by assumption. A lack of deposition by the precursor alone, or a window's upper end, is therefore no sign that it's stable. In the other limit, if its carbon can also become graphite with no barrier, which may be too easy, the precursor alone first goes on depositing at 225 °C in rev-vdW-DF2. Only bare C atoms and chains become graphite, so any other fragments can jam the face, and delay that by over 100 K.", "rev-vdW-DF2": 498.0, "r²SCAN+rVV10": 523.0, "optB88-vdW": 498.0}, {"member": "tetragonal MoSi₂(112)", "note": "No temperature can be given in rev-vdW-DF2, r²SCAN+rVV10, optB88-vdW and RPBE. The precursor's carbon has no sink in the model's main runs, so any that stays shuts the face, and limits the growth by assumption. A lack of deposition by the precursor alone, or a window's upper end, is therefore no sign that it's stable. In the other limit, if its carbon can also become graphite with no barrier, which may be too easy, the precursor alone still stops up to 650 °C in rev-vdW-DF2. Other residues, or fragments that don't reach bare C, can still shut the face, so that is no sign of stability either."}]}, {"quantity": "the lowest temperature at which the precursor by itself goes on depositing if its carbon can also become graphite with no barrier, in K", "methods_and_checks": ["Our own mean-field simulations of thermal ALD on one face of the film, every 25 °C from 50 to 650 °C, with rate constants from plane-wave DFT: rev-vdW-DF2's structures and vibrations, and each functional's single points. Doses are 10 Pa of the precursor for 2 s and 100 Pa of each co-reactant for 10 s. optB88-vdW is close kin to rev-vdW-DF2, and RPBE has no dispersion, which can give a molecule a false barrier to landing. The model has only the film's own surface and buries free carbon only where a quantity says so, so it can miss the decomposition that ends a real window. It assumes that by-products never return, so that an uphill cycle can run, that a dose of Si or B limits itself, and that just one layer of a compound film can react in a cycle, and mixes freely. It also assumes that H and a co-reactant's own species don't crowd the precursor's, though in DFT's layers they do. Many windows rest on that, so a note gives rev-vdW-DF2's value with shared crowding where it differs. Each cycle has its own list of steps, whose choice can change a carbon-bearing precursor's growth hundreds of times, and decide whether there is any. A full layer can jam, since a step's products need their whole size in it, which can give a false lack of growth. Growth can be very sensitive to those sizes: making one residue 7% smaller cut one cycle's a hundredfold, and giving fragments that differ only in H their own sizes, in place of one, moved some onsets by over 200 K, in several functionals alike. Growth counts as the film's where it's near its composition, the precursor doesn't go on depositing with its residues, and no one foreign solid stays favoured, with over one atom a nm² of its foreign elements on the face, through all the doses (in unlimited growth, the precursor's) of the last cycle, or of most of the last ones where they swing. One usually is after some dose, so a real film may be impure. Growth doesn't count as self-limited where a longer dose of the precursor, or of a co-reactant with Al or Zn, was found to raise the deposit steeply, to several layers. All four functionals put every checked deposition from a halide, a carbonyl or RuO4 too far uphill, by about half of its enthalpy's mean size, so a lack of growth, or etching, may be false even where they agree. This model missed our pass mark against published processes (70% of each outcome right, and temperatures within 50 K, better than guessing their median and 75% in order). So did an earlier version, whose cases guided its changes. It ran at its own doses, on flat faces, and is fitted to no case, but wasn't built blind to any. Growth counted, self-limited or not, at any temperature that the paper tried, unless one foreign solid stayed favoured. The figures are rev-vdW-DF2's. Its new cases are too few for a pass. Of 6 processes that grew the metal, it grew it in 3, but all of those are just old cases with one more dose. In 6 that grew an oxide or a nitride, it grew no metal, but nothing else either. For 7 precursors, its temperatures of decomposition were a mean 219 K from the published ones (42% of the absolute temperature; +162 K with its sign), or 120 K (23%; +40 K) if their carbon can become graphite, against 85 K for guessing their median. Many of the published ones are only upper bounds, and one is disputed. On the old cases, which are no test of the changes, it grew the metal in 19 of the 24 that did (RPBE in 4, and rev-vdW-DF2 in 2 if every adsorbate crowds every other), and wrongly in 3 of the 11 that didn't. It was off by 78 K (16%; +58 K) in 18 lowest reported temperatures of growth, against 47 K for guessing, and by 267 K (50%; +255 K) in 8 of decomposition, or 126 K (24%; +37 K) with graphite, against 86 K. Temperatures outside 50 to 650 °C count as those ends, and without graphite 9 of the 15 precursors didn't decompose below 650 °C. Most of the processes that grew the metal burn the ligands of Ru, Rh or Ir, and none confirms the model's growth from a chloride, or of a silicide or an aluminide. The model also missed our pass mark on published processes for Co, Cu, Ni, Pt, W and four nitrides, with no silicide or aluminide among them. They were listed beforehand, but the model was then changed after runs on closely related cycles, and a few weren't calculated. In rev-vdW-DF2 it grew the metal in 13 of 15 that did (7 if every adsorbate crowds every other, and 4 in RPBE), though two of those were only a Cu precursor's own decomposition. The count stayed at 13 until more of nitrogen's steps were added, which made it 14, but that came after these results had been seen, so the gain is no test. It grew the metal in just 2 of 12 more that had been set aside as poorer tests. It grew a conducting nitride in 2 of 10 that did, and only from 450 °C. Of 28 that gave an oxide, another nitride or nothing, it wrongly grew the conductor in 11 (4 with that crowding), and nothing in 14. With O₂ or O₃ as the only co-reactant, all 12 processes of Co, Cu, Ni and W really gave oxides, but it gave the metal in 7. It was off by a mean 122 K (23% of the absolute temperature; +89 K with its sign) in 11 lowest reported temperatures of growth, most of all on the nitrides, against 79 K for guessing their median. In 11 temperatures of decomposition, many only bounds and none on Cu or Ni, it was off by 264 K (51%; +264 K), or 135 K (26%; +84 K) with graphite, against 66 K. Those figures count as 650 °C the 2 that didn't grow below that, and the 7 that didn't decompose (1 with graphite)."], "members": [{"member": "Mo₃Si(110)", "note": "No temperature can be given in rev-vdW-DF2, r²SCAN+rVV10 and RPBE. Any metal from the precursor by itself grows at this compound face's rates, though it would soon cover the face, so such growth may be false. The precursor's carbon has no sink in the model's main runs, so any that stays shuts the face, and limits the growth by assumption. A lack of deposition by the precursor alone, or a window's upper end, is therefore no sign that it's stable. In the other limit, if its carbon can also become graphite with no barrier, which may be too easy, the precursor alone still stops up to 650 °C in rev-vdW-DF2. Other residues, or fragments that don't reach bare C, can still shut the face, so that is no sign of stability either.", "optB88-vdW": 873.0}, {"member": "Mo₅Si₃(110)", "note": "No temperature can be given in RPBE. Any metal from the precursor by itself grows at this compound face's rates, though it would soon cover the face, so such growth may be false. The precursor's carbon has no sink in the model's main runs, so any that stays shuts the face, and limits the growth by assumption. A lack of deposition by the precursor alone, or a window's upper end, is therefore no sign that it's stable. In the other limit, if its carbon can also become graphite with no barrier, which may be too easy, the precursor alone first goes on depositing at 450 °C in rev-vdW-DF2. Only bare C atoms and chains become graphite, so any other fragments can jam the face, and delay that by over 100 K.", "rev-vdW-DF2": 723.0, "r²SCAN+rVV10": 648.0}, {"member": "hexagonal MoSi₂(10-11)", "note": "No temperature can be given in rev-vdW-DF2, r²SCAN+rVV10, optB88-vdW and RPBE. The precursor's carbon has no sink in the model's main runs, so any that stays shuts the face, and limits the growth by assumption. A lack of deposition by the precursor alone, or a window's upper end, is therefore no sign that it's stable. In the other limit, if its carbon can also become graphite with no barrier, which may be too easy, the precursor alone still stops up to 650 °C in rev-vdW-DF2. Other residues, or fragments that don't reach bare C, can still shut the face, so that is no sign of stability either."}, {"member": "tetragonal MoSi₂(110)", "note": "No temperature can be given in RPBE. Any metal from the precursor by itself grows at this compound face's rates, though it would soon cover the face, so such growth may be false. The precursor's carbon has no sink in the model's main runs, so any that stays shuts the face, and limits the growth by assumption. A lack of deposition by the precursor alone, or a window's upper end, is therefore no sign that it's stable. In the other limit, if its carbon can also become graphite with no barrier, which may be too easy, the precursor alone first goes on depositing at 225 °C in rev-vdW-DF2. Only bare C atoms and chains become graphite, so any other fragments can jam the face, and delay that by over 100 K.", "rev-vdW-DF2": 498.0, "r²SCAN+rVV10": 523.0, "optB88-vdW": 498.0}, {"member": "tetragonal MoSi₂(112)", "note": "No temperature can be given in rev-vdW-DF2, r²SCAN+rVV10, optB88-vdW and RPBE. The precursor's carbon has no sink in the model's main runs, so any that stays shuts the face, and limits the growth by assumption. A lack of deposition by the precursor alone, or a window's upper end, is therefore no sign that it's stable. In the other limit, if its carbon can also become graphite with no barrier, which may be too easy, the precursor alone still stops up to 650 °C in rev-vdW-DF2. Other residues, or fragments that don't reach bare C, can still shut the face, so that is no sign of stability either."}]}, {"quantity": "the width of the film's window of self-limited growth up to 400 °C, in K (25 for each temperature in it)", "methods_and_checks": ["Our own mean-field simulations of thermal ALD on one face of the film, every 25 °C from 50 to 650 °C, with rate constants from plane-wave DFT: rev-vdW-DF2's structures and vibrations, and each functional's single points. Doses are 10 Pa of the precursor for 2 s and 100 Pa of each co-reactant for 10 s. optB88-vdW is close kin to rev-vdW-DF2, and RPBE has no dispersion, which can give a molecule a false barrier to landing. The model has only the film's own surface and buries free carbon only where a quantity says so, so it can miss the decomposition that ends a real window. It assumes that by-products never return, so that an uphill cycle can run, that a dose of Si or B limits itself, and that just one layer of a compound film can react in a cycle, and mixes freely. It also assumes that H and a co-reactant's own species don't crowd the precursor's, though in DFT's layers they do. Many windows rest on that, so a note gives rev-vdW-DF2's value with shared crowding where it differs. Each cycle has its own list of steps, whose choice can change a carbon-bearing precursor's growth hundreds of times, and decide whether there is any. A full layer can jam, since a step's products need their whole size in it, which can give a false lack of growth. Growth can be very sensitive to those sizes: making one residue 7% smaller cut one cycle's a hundredfold, and giving fragments that differ only in H their own sizes, in place of one, moved some onsets by over 200 K, in several functionals alike. Growth counts as the film's where it's near its composition, the precursor doesn't go on depositing with its residues, and no one foreign solid stays favoured, with over one atom a nm² of its foreign elements on the face, through all the doses (in unlimited growth, the precursor's) of the last cycle, or of most of the last ones where they swing. One usually is after some dose, so a real film may be impure. Growth doesn't count as self-limited where a longer dose of the precursor, or of a co-reactant with Al or Zn, was found to raise the deposit steeply, to several layers. All four functionals put every checked deposition from a halide, a carbonyl or RuO4 too far uphill, by about half of its enthalpy's mean size, so a lack of growth, or etching, may be false even where they agree. This model missed our pass mark against published processes (70% of each outcome right, and temperatures within 50 K, better than guessing their median and 75% in order). So did an earlier version, whose cases guided its changes. It ran at its own doses, on flat faces, and is fitted to no case, but wasn't built blind to any. Growth counted, self-limited or not, at any temperature that the paper tried, unless one foreign solid stayed favoured. The figures are rev-vdW-DF2's. Its new cases are too few for a pass. Of 6 processes that grew the metal, it grew it in 3, but all of those are just old cases with one more dose. In 6 that grew an oxide or a nitride, it grew no metal, but nothing else either. For 7 precursors, its temperatures of decomposition were a mean 219 K from the published ones (42% of the absolute temperature; +162 K with its sign), or 120 K (23%; +40 K) if their carbon can become graphite, against 85 K for guessing their median. Many of the published ones are only upper bounds, and one is disputed. On the old cases, which are no test of the changes, it grew the metal in 19 of the 24 that did (RPBE in 4, and rev-vdW-DF2 in 2 if every adsorbate crowds every other), and wrongly in 3 of the 11 that didn't. It was off by 78 K (16%; +58 K) in 18 lowest reported temperatures of growth, against 47 K for guessing, and by 267 K (50%; +255 K) in 8 of decomposition, or 126 K (24%; +37 K) with graphite, against 86 K. Temperatures outside 50 to 650 °C count as those ends, and without graphite 9 of the 15 precursors didn't decompose below 650 °C. Most of the processes that grew the metal burn the ligands of Ru, Rh or Ir, and none confirms the model's growth from a chloride, or of a silicide or an aluminide. The model also missed our pass mark on published processes for Co, Cu, Ni, Pt, W and four nitrides, with no silicide or aluminide among them. They were listed beforehand, but the model was then changed after runs on closely related cycles, and a few weren't calculated. In rev-vdW-DF2 it grew the metal in 13 of 15 that did (7 if every adsorbate crowds every other, and 4 in RPBE), though two of those were only a Cu precursor's own decomposition. The count stayed at 13 until more of nitrogen's steps were added, which made it 14, but that came after these results had been seen, so the gain is no test. It grew the metal in just 2 of 12 more that had been set aside as poorer tests. It grew a conducting nitride in 2 of 10 that did, and only from 450 °C. Of 28 that gave an oxide, another nitride or nothing, it wrongly grew the conductor in 11 (4 with that crowding), and nothing in 14. With O₂ or O₃ as the only co-reactant, all 12 processes of Co, Cu, Ni and W really gave oxides, but it gave the metal in 7. It was off by a mean 122 K (23% of the absolute temperature; +89 K with its sign) in 11 lowest reported temperatures of growth, most of all on the nitrides, against 79 K for guessing their median. In 11 temperatures of decomposition, many only bounds and none on Cu or Ni, it was off by 264 K (51%; +264 K), or 135 K (26%; +84 K) with graphite, against 66 K. Those figures count as 650 °C the 2 that didn't grow below that, and the 7 that didn't decompose (1 with graphite)."], "members": [{"member": "Mo₃Si(110)", "note": "Any metal from the precursor by itself grows at this compound face's rates, though it would soon cover the face, so such growth may be false. The precursor's carbon has no sink in the model's main runs, so any that stays shuts the face, and limits the growth by assumption. A lack of deposition by the precursor alone, or a window's upper end, is therefore no sign that it's stable. In the other limit, if its carbon can also become graphite with no barrier, which may be too easy, the precursor alone still stops up to 650 °C in rev-vdW-DF2. Other residues, or fragments that don't reach bare C, can still shut the face, so that is no sign of stability either.", "rev-vdW-DF2": 0.0, "r²SCAN+rVV10": 0.0, "optB88-vdW": 0.0, "RPBE": 0.0}, {"member": "Mo₅Si₃(110)", "note": "Any metal from the precursor by itself grows at this compound face's rates, though it would soon cover the face, so such growth may be false. The precursor's carbon has no sink in the model's main runs, so any that stays shuts the face, and limits the growth by assumption. A lack of deposition by the precursor alone, or a window's upper end, is therefore no sign that it's stable. In the other limit, if its carbon can also become graphite with no barrier, which may be too easy, the precursor alone first goes on depositing at 450 °C in rev-vdW-DF2. Only bare C atoms and chains become graphite, so any other fragments can jam the face, and delay that by over 100 K.", "rev-vdW-DF2": 0.0, "r²SCAN+rVV10": 0.0, "optB88-vdW": 0.0, "RPBE": 0.0}, {"member": "hexagonal MoSi₂(10-11)", "note": "The precursor's carbon has no sink in the model's main runs, so any that stays shuts the face, and limits the growth by assumption. A lack of deposition by the precursor alone, or a window's upper end, is therefore no sign that it's stable. In the other limit, if its carbon can also become graphite with no barrier, which may be too easy, the precursor alone still stops up to 650 °C in rev-vdW-DF2. Other residues, or fragments that don't reach bare C, can still shut the face, so that is no sign of stability either.", "rev-vdW-DF2": 0.0, "r²SCAN+rVV10": 0.0, "optB88-vdW": 0.0, "RPBE": 0.0}, {"member": "tetragonal MoSi₂(110)", "note": "Any metal from the precursor by itself grows at this compound face's rates, though it would soon cover the face, so such growth may be false. The precursor's carbon has no sink in the model's main runs, so any that stays shuts the face, and limits the growth by assumption. A lack of deposition by the precursor alone, or a window's upper end, is therefore no sign that it's stable. In the other limit, if its carbon can also become graphite with no barrier, which may be too easy, the precursor alone first goes on depositing at 225 °C in rev-vdW-DF2. Only bare C atoms and chains become graphite, so any other fragments can jam the face, and delay that by over 100 K. Growth counts as self-limited at 400 °C in r²SCAN+rVV10, though it's unlimited at a lower temperature. Only thresholds tell the two apart, so it may still rise in step with the dose. In rev-vdW-DF2 at 400 °C a dose converts or removes nearly all of the main solid in the one layer within reach, so with a deeper reach it might go on.", "rev-vdW-DF2": 0.0, "r²SCAN+rVV10": 0.0, "optB88-vdW": 0.0, "RPBE": 0.0}, {"member": "tetragonal MoSi₂(112)", "note": "The precursor's carbon has no sink in the model's main runs, so any that stays shuts the face, and limits the growth by assumption. A lack of deposition by the precursor alone, or a window's upper end, is therefore no sign that it's stable. In the other limit, if its carbon can also become graphite with no barrier, which may be too easy, the precursor alone still stops up to 650 °C in rev-vdW-DF2. Other residues, or fragments that don't reach bare C, can still shut the face, so that is no sign of stability either. Near or below the simulated amounts of Si*, DFT's layers rebuild the face or react, so their saturation is unsure, and a real face may go on reacting.", "rev-vdW-DF2": 0.0, "r²SCAN+rVV10": 0.0, "optB88-vdW": 0.0, "RPBE": 0.0}], "agreement": {"margin": 25.0, "all methods but RPBE": {"on_each_member's_sign": {"agree": 0, "disagree": 0, "too_close_to_tell": 5}, "on_each_pair's_order": {"agree": 0, "disagree": 0, "too_close_to_tell": 10}}, "all methods": {"on_each_member's_sign": {"agree": 0, "disagree": 0, "too_close_to_tell": 5}, "on_each_pair's_order": {"agree": 0, "disagree": 0, "too_close_to_tell": 10}}, "r²SCAN+rVV10 against rev-vdW-DF2": {"on_each_member's_sign": {"agree": 0, "disagree": 0, "too_close_to_tell": 5}, "on_each_pair's_order": {"agree": 0, "disagree": 0, "too_close_to_tell": 10}, "mean_difference": 0.0, "mean_absolute_difference_as_percent_of_the_mean_size": null, "mean_absolute_difference_in_changes_between_members_as_percent_of_their_mean_size": null}, "optB88-vdW against rev-vdW-DF2": {"on_each_member's_sign": {"agree": 0, "disagree": 0, "too_close_to_tell": 5}, "on_each_pair's_order": {"agree": 0, "disagree": 0, "too_close_to_tell": 10}, "mean_difference": 0.0, "mean_absolute_difference_as_percent_of_the_mean_size": null, "mean_absolute_difference_in_changes_between_members_as_percent_of_their_mean_size": null}, "RPBE against rev-vdW-DF2": {"on_each_member's_sign": {"agree": 0, "disagree": 0, "too_close_to_tell": 5}, "on_each_pair's_order": {"agree": 0, "disagree": 0, "too_close_to_tell": 10}, "mean_difference": 0.0, "mean_absolute_difference_as_percent_of_the_mean_size": null, "mean_absolute_difference_in_changes_between_members_as_percent_of_their_mean_size": null}}}]}